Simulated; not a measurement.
{"material": "Pnma YScO₃(001) on Pm-3m KTaO₃(110)", "family": "junctions of semiconductors and insulators", "design": {"substrate": "KTaO3", "film": "YScO3", "fit": 1}, "method": "One abrupt interface between two stoichiometric slabs in vacuum, at 0 K, with the film strained to the substrate. Indices are on the axes of each space group's standard setting. Each crystal was relaxed beforehand in r²SCAN+rVV10 in VASP. The learned potential PET-MAD ranked its faces and endings, and with D3 chose the arrangement, and but for magnetic metals and some other magnets set the film's thinning and inner displacements and each slab's far face, which DFT holds as they are. r²SCAN+rVV10 in our DFT code (PAW, 480 eV, dipole correction) relaxed up to 6 Å on each side of the interface, and the same atoms of each slab alone, for up to three pairs of endings. The values are those of the pair with the highest work of separation less the cost of its two cuts, which is the potential's less what the bare slabs gain in DFT. Band edges are those of the unstrained bulk crystals in HSE06, plus any spin–orbit shift from r²SCAN in VASP, lined up by the atoms' potentials in each slab's middle, and followed to the interface along any field there.", "check_against_measurements": {"summary": "The valence offsets were compared with published measurements on 103 pairs, whatever face was measured, and the conduction offsets on 40, many of them derived from measured gaps. They were 0.91 and 0.93 eV off (root mean square). Half of the valence offsets were within 0.38 eV, but 19 missed by over 1 eV, and the worst by 3.9 eV. Sorted afterwards, those with a face that is said to be made neutral by a partly filled plane, or with a warning of a field, did no better than predicting no change, and those with a gap of over 6 eV were about 1.2 eV off. The work and the dipole are unchecked. About a fifth of the library was added after this comparison: most of its magnets, ordered alloys and semimetals, every crystal of over 24 atoms, and those with Pr, Nd or a noble gas.", "properties": {"valence offset": {"bar": "missed, with a mean error in a change of 0.92 eV, against a bar of 0.35 and 1.76 for predicting no change", "least_change_taken_as_resolved": "0.95 eV"}, "conduction offset": {"bar": "missed, with a mean error in a change of 0.70 eV, against a bar of 0.35 and 1.42 for predicting no change", "least_change_taken_as_resolved": "0.95 eV"}}}, "warnings": ["Nothing tests how far the two crystals would react in time, or whether this interface could be grown. Other faces, endings or oxygen contents can give very different values."], "caution": "Some of these results are doubtful; see the notes after them.", "substrate": {"formula": "KTaO3", "space_group": "Pm-3m", "lattice_lengths_A": [3.982, 3.982, 3.982], "face": "(110)", "cells_in_the_ending": 1, "outer_planes_before_relaxing": "O, KTaO at 1.4 Å, O₂ at 2.8 Å (the cut goes through a plane of O₂, and leaves it partly filled, with O)", "on_the_relaxed_bare_face": "each element's outermost atom lies at a depth of 0.0 Å for O, 0.7 Å for K and 1.4 Å for Ta", "hse06_gap_eV": 3.43, "r2scan_rvv10_gap_without_spin_orbit_coupling_eV": 2.63, "spin_orbit_coupling_included": true, "bare_ionisation_energy_eV": 7.61, "bare_electron_affinity_eV": 4.18}, "film": {"formula": "YScO3", "space_group": "Pnma", "lattice_lengths_A": [5.715, 7.888, 5.417], "face": "(001)", "cells_in_the_ending": 1, "outer_planes_before_relaxing": "O₂, O at 0.3 Å, Y₂Sc₂ at 1.0 Å, O at 1.7 Å", "on_the_relaxed_bare_face": "each element's outermost atom lies at a depth of 0.0 Å for O, 0.7 Å for Y and 0.8 Å for Sc", "note": "The lattice lengths are the unstrained crystal's, and the bare levels the strained film's.", "hse06_gap_eV": 6.3, "r2scan_rvv10_gap_without_spin_orbit_coupling_eV": 5.03, "spin_orbit_coupling_included": true, "bare_ionisation_energy_eV": 6.78, "bare_electron_affinity_eV": 0.48}, "fit": "1 cell of YScO₃(001) on 2 of KTaO₃(110), with [100] along [1-10], in 44.8 Å² and 140 atoms; the film is strained by +1.0% and −1.5% in the plane and +0.3% along its normal", "values": {"valence_offset_eV": 0.47, "conduction_offset_eV": 3.34, "work_of_separation_J_per_m2": 2.91, "shortest_distance_across_A": 1.99, "interface_dipole_eV": -0.36, "alignment": "staggered (type II), with the lower conduction edge in KTaO₃ and the higher valence edge in YScO₃"}, "standard_errors": {}, "definitions": {"valence_offset_eV": "The film's valence edge less the substrate's.", "conduction_offset_eV": "The film's conduction edge less the substrate's.", "work_of_separation_J_per_m2": "The energy to part the interface into two relaxed slabs, with the film still strained.", "shortest_distance_across_A": "The shortest distance between an atom of the substrate and one of the film.", "interface_dipole_eV": "How far joining raises the film's levels against the substrate's, from where a common vacuum level puts them."}, "search": ["the learned potential PET-MAD, with D3's dispersion, relaxed 32 placings, and has a work of separation of 2.97 J/m² for this one", "KTaO₃ ends, before relaxing and in one cell of its face, in O, KTaO at 1.4 Å, O₂ at 2.8 Å (the cut goes through a plane of O₂, and leaves it partly filled, with O)", "YScO₃ ends, before relaxing and in one cell of its face, in O₂, O at 0.3 Å, Y₂Sc₂ at 1.0 Å, O at 1.7 Å"], "other_endings": [], "bonding": "shortest distance across 1.99 Å (O–Ta, the film's atom first); contacts within 1.17 times their covalent radii and 0.7 Å of both atoms' shortest: O–Ta 4.5 per nm² at 1.99 Å, Sc–O 4.5 per nm² at 2.07 Å, Y–O 8.9 per nm² at 2.47–2.88 Å, O–K 2.2 per nm² at 2.50 Å", "structure": {"cell_A": [[0.0, 5.631, 0.0], [-7.964, 0.0, 0.0], [0.0, 0.0, 51.2]], "symbols": "O K Ta O O O K Ta O O O K Ta O O O K Ta O O O K Ta O O O K Ta O O O K Ta O O O K Ta O O O K Ta O O O K Ta O O O K Ta O O O K Ta O O O K Ta O O O K Ta O O O O O Y Sc Sc Y O O O O O O Y Sc Sc Y O O O O O O Y Sc Sc Y O O O O O O Y Sc Sc Y O O O O O O Y Sc Sc Y O O O O O O Y Sc Sc Y O O O O O O Y Sc Sc Y O O O", "substrate_atoms": 70, "positions_from_the_learned_potential_A": [[-1.99, 3.97, 6.57], [-3.98, 5.55, 7.33], [-2.0, 2.9, 8.0], [-3.98, 2.58, 7.92], [-1.99, 1.14, 9.12], [-1.99, 4.09, 9.41], [-3.98, 2.82, 10.75], [-1.99, 0.05, 10.69], [-3.98, 5.62, 10.73], [-1.99, 4.22, 12.11], [-1.99, 1.41, 12.11], [-3.98, 0.0, 13.51], [-1.99, 2.82, 13.51], [-3.98, 2.82, 13.51], [-1.99, 1.41, 14.92], [-1.99, 4.22, 14.92], [-3.98, 2.82, 16.33], [-1.99, 0.0, 16.33], [-3.98, 0.0, 16.33], [-1.99, 4.22, 17.74], [-1.99, 1.41, 17.74], [-3.98, 0.0, 19.15], [-1.99, 2.82, 19.15], [-3.98, 2.82, 19.15], [-1.98, 1.41, 20.58], [-1.98, 4.22, 20.56], [-3.98, 2.8, 21.95], [-2.02, 5.63, 21.96], [-3.98, 5.62, 21.92], [-2.08, 4.16, 23.34], [-2.08, 1.34, 23.45], [-3.98, 5.58, 24.74], [-1.95, 2.84, 24.8], [-3.98, 2.79, 25.19], [-1.65, 4.27, 26.04], [-5.97, 3.97, 6.57], [-0.0, 5.55, 7.33], [-5.98, 2.9, 8.0], [-0.0, 2.58, 7.92], [-5.97, 1.14, 9.12], [-5.98, 4.09, 9.41], [-0.0, 2.82, 10.75], [-5.97, 0.05, 10.69], [-0.0, 5.62, 10.73], [-5.97, 4.22, 12.11], [-5.97, 1.41, 12.11], [0.0, 0.0, 13.51], [-5.97, 2.82, 13.51], [0.0, 2.82, 13.51], [-5.97, 1.41, 14.92], [-5.97, 4.22, 14.92], [0.0, 2.82, 16.33], [-5.97, 0.0, 16.33], [0.0, 0.0, 16.33], [-5.97, 4.22, 17.74], [-5.97, 1.41, 17.74], [0.0, 0.0, 19.15], [-5.97, 2.82, 19.15], [0.0, 2.82, 19.15], [-5.98, 1.41, 20.58], [-5.98, 4.22, 20.56], [-0.0, 2.81, 21.94], [-5.98, 5.63, 21.96], [-7.96, 5.62, 22.02], [-5.88, 4.16, 23.34], [-5.88, 1.34, 23.45], [-7.96, 0.08, 24.72], [-6.0, 2.84, 24.8], [-0.0, 2.73, 24.61], [-6.32, 4.27, 26.04], [-2.17, 3.5, 44.63], [-5.79, 3.5, 44.63], [-7.96, 5.27, 44.38], [-3.98, 2.56, 43.89], [-6.02, 5.37, 43.85], [-1.93, 5.37, 43.85], [-7.96, 3.0, 43.83], [-3.98, 0.29, 43.58], [-1.43, 1.56, 42.75], [-6.53, 1.55, 42.75], [-1.53, 4.48, 42.11], [-6.44, 4.48, 42.11], [-3.98, 3.07, 41.81], [-0.0, 0.27, 41.3], [-5.99, 2.71, 41.13], [-1.97, 2.71, 41.13], [-3.98, 5.21, 41.02], [-7.96, 2.43, 40.43], [-2.57, 1.03, 40.08], [-5.38, 1.03, 40.08], [-2.53, 3.85, 39.47], [-5.42, 3.85, 39.47], [-7.96, 5.25, 39.13], [-3.98, 2.41, 38.53], [-5.97, 5.57, 38.43], [-1.99, 5.57, 38.43], [-0.0, 3.09, 38.32], [-3.98, 0.26, 37.72], [-1.45, 1.66, 37.39], [-6.52, 1.66, 37.39], [-1.45, 4.47, 36.75], [-6.52, 4.47, 36.75], [-3.98, 3.07, 36.41], [-0.0, 0.28, 35.81], [-5.97, 2.75, 35.71], [-1.99, 2.75, 35.71], [-3.98, 5.23, 35.6], [-7.96, 2.44, 35.01], [-2.53, 1.03, 34.67], [-5.42, 1.03, 34.67], [-2.53, 3.85, 34.03], [-5.42, 3.85, 34.03], [-7.96, 5.25, 33.69], [-3.98, 2.41, 33.1], [-5.97, 5.57, 32.99], [-1.99, 5.57, 32.99], [-0.0, 3.09, 32.88], [-3.98, 0.26, 32.29], [-1.45, 1.66, 31.95], [-6.52, 1.66, 31.95], [-1.42, 4.46, 31.34], [-6.54, 4.46, 31.34], [-3.98, 3.07, 30.98], [-7.96, 0.29, 30.37], [-5.97, 2.76, 30.3], [-1.99, 2.76, 30.29], [-3.98, 5.23, 30.13], [-0.0, 2.46, 29.54], [-2.42, 0.99, 29.33], [-5.55, 0.99, 29.33], [-2.55, 3.83, 28.63], [-5.42, 3.83, 28.63], [-7.96, 5.25, 28.18], [-3.98, 2.46, 27.58], [-5.94, 5.57, 27.6], [-2.02, 5.57, 27.6], [-7.96, 3.07, 27.43], [-3.98, 0.28, 27.23], [-1.71, 1.72, 26.46], [-6.25, 1.72, 26.46]], "relaxed_positions_A": [[-1.99, 3.97, 6.57], [-3.98, 5.55, 7.33], [-2.0, 2.9, 8.0], [-3.98, 2.58, 7.92], [-1.99, 1.14, 9.12], [-1.99, 4.09, 9.41], [-3.98, 2.82, 10.75], [-1.99, 0.05, 10.69], [-3.98, 5.62, 10.73], [-1.99, 4.22, 12.11], [-1.99, 1.41, 12.11], [-3.98, 0.0, 13.51], [-1.99, 2.82, 13.51], [-3.98, 2.82, 13.51], [-1.99, 1.41, 14.92], [-1.99, 4.22, 14.92], [-3.98, 2.82, 16.33], [-1.99, 0.0, 16.33], [-3.98, 0.0, 16.33], [-1.99, 4.22, 17.74], [-1.99, 1.41, 17.74], [-3.98, 0.0, 19.15], [-1.99, 2.82, 19.15], [-3.98, 2.82, 19.15], [-1.98, 1.41, 20.57], [-1.98, 4.23, 20.54], [-3.98, 2.8, 21.94], [-2.01, 5.63, 21.97], [-3.98, 5.63, 21.9], [-2.08, 4.17, 23.33], [-2.08, 1.35, 23.43], [-3.98, 5.58, 24.72], [-1.95, 2.84, 24.8], [-3.98, 2.79, 25.16], [-1.64, 4.28, 26.02], [-5.97, 3.97, 6.57], [-0.0, 5.55, 7.33], [-5.98, 2.9, 8.0], [-0.0, 2.58, 7.92], [-5.97, 1.14, 9.12], [-5.98, 4.09, 9.41], [-0.0, 2.82, 10.75], [-5.97, 0.05, 10.69], [-0.0, 5.62, 10.73], [-5.97, 4.22, 12.11], [-5.97, 1.41, 12.11], [0.0, 0.0, 13.51], [-5.97, 2.82, 13.51], [0.0, 2.82, 13.51], [-5.97, 1.41, 14.92], [-5.97, 4.22, 14.92], [0.0, 2.82, 16.33], [-5.97, 0.0, 16.33], [0.0, 0.0, 16.33], [-5.97, 4.22, 17.74], [-5.97, 1.41, 17.74], [0.0, 0.0, 19.15], [-5.97, 2.82, 19.15], [0.0, 2.82, 19.15], [-5.98, 1.41, 20.57], [-5.99, 4.23, 20.54], [-0.0, 2.81, 21.94], [-5.97, 5.63, 21.97], [-7.96, 5.63, 22.01], [-5.88, 4.17, 23.33], [-5.88, 1.35, 23.43], [-7.96, 0.08, 24.71], [-6.01, 2.84, 24.8], [-0.0, 2.74, 24.58], [-6.32, 4.28, 26.02], [-2.17, 3.51, 44.63], [-5.79, 3.51, 44.63], [-7.96, 5.28, 44.38], [-3.98, 2.57, 43.89], [-6.02, 5.38, 43.85], [-1.93, 5.38, 43.85], [-7.96, 3.01, 43.82], [-3.98, 0.3, 43.58], [-1.43, 1.57, 42.75], [-6.53, 1.56, 42.75], [-1.53, 4.49, 42.1], [-6.44, 4.49, 42.11], [-3.98, 3.08, 41.8], [-0.0, 0.28, 41.29], [-5.99, 2.72, 41.12], [-1.97, 2.72, 41.13], [-3.98, 5.22, 41.02], [-7.96, 2.44, 40.42], [-2.57, 1.04, 40.08], [-5.38, 1.04, 40.07], [-2.53, 3.86, 39.46], [-5.42, 3.86, 39.46], [-7.96, 5.26, 39.12], [-3.98, 2.42, 38.53], [-5.97, 5.58, 38.42], [-1.99, 5.58, 38.42], [-0.0, 3.1, 38.32], [-3.98, 0.27, 37.72], [-1.45, 1.67, 37.38], [-6.52, 1.67, 37.38], [-1.45, 4.48, 36.75], [-6.52, 4.48, 36.75], [-3.98, 3.08, 36.41], [-0.0, 0.29, 35.81], [-5.97, 2.76, 35.71], [-1.99, 2.76, 35.71], [-3.97, 5.24, 35.6], [-7.96, 2.45, 35.01], [-2.53, 1.04, 34.66], [-5.42, 1.04, 34.66], [-2.53, 3.86, 34.03], [-5.42, 3.86, 34.03], [-7.96, 5.26, 33.69], [-3.98, 2.42, 33.1], [-5.97, 5.58, 32.99], [-1.99, 5.58, 32.99], [-0.0, 3.1, 32.88], [-3.98, 0.27, 32.29], [-1.45, 1.67, 31.95], [-6.52, 1.67, 31.95], [-1.43, 4.48, 31.32], [-6.54, 4.48, 31.32], [-3.98, 3.08, 30.97], [-7.96, 0.3, 30.37], [-5.97, 2.77, 30.29], [-1.99, 2.77, 30.29], [-3.98, 5.24, 30.15], [-0.0, 2.46, 29.53], [-2.43, 1.01, 29.3], [-5.53, 1.01, 29.31], [-2.54, 3.83, 28.62], [-5.43, 3.83, 28.62], [-7.96, 5.26, 28.18], [-3.98, 2.44, 27.61], [-5.94, 5.57, 27.6], [-2.02, 5.57, 27.6], [-7.96, 3.09, 27.44], [-3.98, 0.26, 27.2], [-1.71, 1.72, 26.44], [-6.26, 1.72, 26.44]], "largest_force_eV_per_A": 0.031}, "notes_on_the_results": {"warnings": ["KTaO₃'s bare levels, and so the dipole, are those of its partly filled plane, and may be far from a real surface's. So may the line-up, where the crystals hardly bond."]}, "run_times": ["structure search with the learned potential PET-MAD and D3 (140 atoms): 450 s on 16 vCPUs (AMD EPYC).", "r²SCAN+rVV10 potentials and edges of a bulk crystal in our DFT code, 2 runs (5 to 20 atoms): 4 to 13 s each on 16 vCPUs (AMD EPYC).", "HSE06 band edges of a bulk crystal in our DFT code (5 atoms): 6 s on 16 vCPUs (AMD EPYC).", "HSE06 band edges of a bulk crystal in our DFT code (20 atoms): 14 s on 60 vCPUs (AMD EPYC).", "r²SCAN+rVV10 relaxation of a slab in our DFT code, 3 runs (70 to 140 atoms): 52 to 399 s each on 16 vCPUs (AMD EPYC).", "r²SCAN+rVV10 single point of a slab in our DFT code, 3 runs (70 to 140 atoms): 52 to 184 s each on 16 vCPUs (AMD EPYC)."]}